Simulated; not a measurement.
{"material": "P4/nmm CaHCl(001) on I4/mmm Ba₂SnO₄(001)", "family": "junctions of semiconductors and insulators", "design": {"substrate": "Ba2SnO4", "film": "CaHCl", "fit": 1}, "method": "One abrupt interface between two stoichiometric slabs in vacuum, at 0 K, with the film strained to the substrate. Indices are on the axes of each space group's standard setting. Each crystal was relaxed beforehand in r²SCAN+rVV10 in VASP. The learned potential PET-MAD ranked its faces and endings, and with D3 chose the arrangement, and but for magnetic metals and some other magnets set the film's thinning and inner displacements and each slab's far face, which DFT holds as they are. r²SCAN+rVV10 in our DFT code (PAW, 480 eV, dipole correction) relaxed up to 6 Å on each side of the interface, and the same atoms of each slab alone, for up to three pairs of endings. The values are those of the pair with the highest work of separation less the cost of its two cuts, which is the potential's less what the bare slabs gain in DFT. Band edges are those of the unstrained bulk crystals in HSE06, plus any spin–orbit shift from r²SCAN in VASP, lined up by the atoms' potentials in each slab's middle, and followed to the interface along any field there.", "check_against_measurements": {"summary": "The valence offsets were compared with published measurements on 103 pairs, whatever face was measured, and the conduction offsets on 40, many of them derived from measured gaps. They were 0.91 and 0.93 eV off (root mean square). Half of the valence offsets were within 0.38 eV, but 19 missed by over 1 eV, and the worst by 3.9 eV. Sorted afterwards, those with a face that is said to be made neutral by a partly filled plane, or with a warning of a field, did no better than predicting no change, and those with a gap of over 6 eV were about 1.2 eV off. The work and the dipole are unchecked. About a fifth of the library was added after this comparison: most of its magnets, ordered alloys and semimetals, every crystal of over 24 atoms, and those with Pr, Nd or a noble gas.", "properties": {"valence offset": {"bar": "missed, with a mean error in a change of 0.92 eV, against a bar of 0.35 and 1.76 for predicting no change", "least_change_taken_as_resolved": "0.95 eV"}, "conduction offset": {"bar": "missed, with a mean error in a change of 0.70 eV, against a bar of 0.35 and 1.42 for predicting no change", "least_change_taken_as_resolved": "0.95 eV"}}}, "known_limit": "Our DFT code often warns that a k-mesh, which is shifted off Γ, lacks the crystal's symmetry. For 107 bulk crystals with that warning, the HSE06 gaps were within 0.1 eV of VASP's. Its effect on the slabs is untested.", "warnings": ["Nothing tests how far the two crystals would react in time, or whether this interface could be grown. Other faces, endings or oxygen contents can give very different values."], "substrate": {"formula": "Ba2SnO4", "space_group": "I4/mmm", "lattice_lengths_A": [4.144, 4.144, 13.277], "face": "(001)", "cells_in_the_ending": 1, "outer_planes_before_relaxing": "BaO, SnO₂ at 2.1 Å", "on_the_relaxed_bare_face": "each element's outermost atom lies at a depth of 0.0 Å for O, 0.1 Å for Ba and 2.0 Å for Sn", "hse06_gap_eV": 4.42, "r2scan_rvv10_gap_without_spin_orbit_coupling_eV": 3.47, "spin_orbit_coupling_included": true, "bare_ionisation_energy_eV": 4.86, "bare_electron_affinity_eV": 0.44}, "film": {"formula": "CaHCl", "space_group": "P4/nmm", "lattice_lengths_A": [3.808, 3.808, 6.808], "face": "(001)", "cells_in_the_ending": 1, "outer_planes_before_relaxing": "Cl, Ca at 1.1 Å, H₂ at 2.4 Å", "on_the_relaxed_bare_face": "each element's outermost atom lies at a depth of 0.0 Å for Cl, 1.2 Å for Ca and 2.5 Å for H", "note": "The lattice lengths are the unstrained crystal's, and the bare levels the strained film's.", "hse06_gap_eV": 4.92, "r2scan_rvv10_gap_without_spin_orbit_coupling_eV": 4.17, "spin_orbit_coupling_included": false, "bare_ionisation_energy_eV": 7.18, "bare_electron_affinity_eV": 2.26}, "fit": "5 cells of CaHCl(001) on 4 of Ba₂SnO₄(001), with [2-10] along [010], in 68.7 Å² and 174 atoms; the film is strained by −2.7% and −2.7% in the plane and +4.5% along its normal", "values": {"valence_offset_eV": -2.35, "conduction_offset_eV": -1.84, "work_of_separation_J_per_m2": 0.25, "shortest_distance_across_A": 3.3, "interface_dipole_eV": -0.02, "alignment": "staggered (type II), with the lower conduction edge in CaHCl and the higher valence edge in Ba₂SnO₄"}, "standard_errors": {}, "definitions": {"valence_offset_eV": "The film's valence edge less the substrate's.", "conduction_offset_eV": "The film's conduction edge less the substrate's.", "work_of_separation_J_per_m2": "The energy to part the interface into two relaxed slabs, with the film still strained.", "shortest_distance_across_A": "The shortest distance between an atom of the substrate and one of the film.", "interface_dipole_eV": "How far joining raises the film's levels against the substrate's, from where a common vacuum level puts them."}, "search": ["the learned potential PET-MAD, with D3's dispersion, relaxed 32 placings, and has a work of separation of 0.33 J/m² for this one", "Ba₂SnO₄ ends, before relaxing and in one cell of its face, in BaO, SnO₂ at 2.1 Å", "CaHCl ends, before relaxing and in one cell of its face, in Cl, Ca at 1.1 Å, H₂ at 2.4 Å"], "other_endings": [], "bonding": "shortest distance across 3.30 Å (Cl–Ba, the film's atom first); contacts within 1.17 times their covalent radii and 0.7 Å of both atoms' shortest: Cl–Ba 4.4 per nm² at 3.30–3.64 Å, Ca–Ba 1.5 per nm² at 4.46 Å", "structure": {"cell_A": [[8.288, 0.0, 0.0], [0.0, 8.288, 0.0], [0.0, 0.0, 53.76]], "symbols": "O Ba Sn O O Ba O O Ba Sn O O Ba O O Ba Sn O O Ba O O Ba Sn O O Ba O O Ba Sn O O Ba O O Ba Sn O O Ba O O Ba Sn O O Ba O O Ba Sn O O Ba O O Ba Sn O O Ba O O Ba Sn O O Ba O O Ba Sn O O Ba O O Ba Sn O O Ba O Cl Ca H H Ca Cl Cl Ca H H Ca Cl Cl Ca H H Ca Cl Cl Ca H H Ca Cl Cl Ca H H Ca Cl Cl Ca H H Ca Cl Cl Ca H H Ca Cl Cl Ca H H Ca Cl Cl Ca H H Ca Cl Cl Ca H H Ca Cl Cl Ca H H Ca Cl Cl Ca H H Ca Cl Cl Ca H H Ca Cl Cl Ca H H Ca Cl Cl Ca H H Ca Cl", "substrate_atoms": 84, "positions_from_the_learned_potential_A": [[8.28, 0.0, 7.01], [2.07, 2.07, 7.11], [8.28, 0.0, 9.05], [2.07, 0.0, 9.05], [8.29, 2.07, 9.06], [2.07, 2.07, 11.0], [8.29, 0.0, 11.12], [2.07, 2.07, 13.62], [0.0, 0.0, 13.74], [2.07, 2.07, 15.69], [0.0, 2.07, 15.69], [2.07, 0.0, 15.69], [4.14, 4.14, 17.63], [2.07, 2.07, 17.76], [0.02, 8.27, 20.24], [2.08, 2.07, 20.38], [0.01, 8.28, 22.32], [2.09, 8.28, 22.3], [0.0, 2.06, 22.28], [2.07, 2.07, 24.24], [4.09, 4.16, 24.37], [8.28, 4.15, 7.01], [2.07, 6.22, 7.11], [8.28, 4.14, 9.05], [2.07, 4.14, 9.05], [8.29, 6.22, 9.06], [2.07, 6.22, 11.0], [8.29, 4.15, 11.12], [2.07, 6.22, 13.62], [0.0, 4.14, 13.74], [2.07, 6.22, 15.69], [0.0, 6.22, 15.69], [2.07, 4.14, 15.69], [4.14, 8.29, 17.63], [2.07, 6.22, 17.76], [8.27, 4.15, 20.25], [2.08, 6.21, 20.39], [8.29, 4.14, 22.32], [2.07, 4.15, 22.28], [8.29, 6.21, 22.33], [2.07, 6.21, 24.28], [4.18, 0.03, 24.36], [4.14, 0.0, 7.01], [6.22, 2.07, 7.11], [4.14, 0.0, 9.05], [6.21, 0.0, 9.05], [4.14, 2.07, 9.06], [6.21, 2.07, 11.0], [4.14, 0.0, 11.12], [6.22, 2.07, 13.62], [4.14, 0.0, 13.74], [6.22, 2.07, 15.69], [4.14, 2.07, 15.69], [6.22, 0.0, 15.69], [8.29, 4.14, 17.63], [6.22, 2.07, 17.76], [4.16, 0.0, 20.25], [6.21, 2.07, 20.39], [4.16, 0.01, 22.32], [6.23, 8.28, 22.31], [4.15, 2.08, 22.3], [6.23, 2.07, 24.29], [0.02, 4.09, 24.36], [4.14, 4.15, 7.01], [6.22, 6.22, 7.11], [4.14, 4.14, 9.05], [6.21, 4.14, 9.05], [4.14, 6.22, 9.06], [6.21, 6.22, 11.0], [4.14, 4.15, 11.12], [6.22, 6.22, 13.62], [4.14, 4.14, 13.74], [6.22, 6.22, 15.69], [4.14, 6.22, 15.69], [6.22, 4.14, 15.69], [8.29, 8.29, 17.63], [6.22, 6.22, 17.76], [4.16, 4.15, 20.25], [6.22, 6.21, 20.38], [4.14, 4.15, 22.33], [6.21, 4.14, 22.34], [4.16, 6.22, 22.32], [6.21, 6.22, 24.25], [0.03, 0.0, 24.35], [1.45, 7.79, 46.75], [3.93, 6.96, 45.56], [3.1, 0.32, 44.22], [2.27, 6.13, 44.22], [1.44, 7.78, 42.88], [3.93, 6.95, 41.77], [1.44, 7.78, 39.59], [3.93, 6.95, 38.47], [3.1, 0.32, 37.12], [2.27, 6.12, 37.12], [1.44, 7.78, 35.77], [3.93, 6.95, 34.66], [1.44, 7.78, 32.48], [3.92, 6.96, 31.39], [3.1, 0.32, 30.01], [2.27, 6.13, 30.02], [1.43, 7.78, 28.69], [3.94, 6.92, 27.51], [3.1, 4.47, 46.75], [5.59, 3.64, 45.56], [4.76, 5.3, 44.22], [3.93, 2.81, 44.22], [3.1, 4.47, 42.88], [5.59, 3.64, 41.77], [3.1, 4.47, 39.59], [5.59, 3.64, 38.47], [4.76, 5.3, 37.12], [3.93, 2.81, 37.12], [3.1, 4.47, 35.77], [5.59, 3.64, 34.66], [3.1, 4.47, 32.48], [5.58, 3.63, 31.39], [4.75, 5.29, 30.05], [3.93, 2.81, 30.01], [3.11, 4.48, 28.68], [5.62, 3.65, 27.51], [6.42, 6.13, 46.75], [0.62, 5.3, 45.56], [8.07, 6.95, 44.22], [7.24, 4.47, 44.22], [6.41, 6.12, 42.88], [0.62, 5.29, 41.77], [6.42, 6.12, 39.59], [0.61, 5.3, 38.47], [8.07, 6.95, 37.12], [7.25, 4.46, 37.12], [6.42, 6.12, 35.77], [0.62, 5.29, 34.66], [6.42, 6.12, 32.48], [0.62, 5.3, 31.39], [8.08, 6.97, 30.05], [7.25, 4.46, 30.04], [6.42, 6.13, 28.8], [0.62, 5.34, 27.51], [8.08, 2.81, 46.75], [2.27, 1.98, 45.56], [1.44, 3.64, 44.22], [0.61, 1.15, 44.22], [8.07, 2.81, 42.88], [2.27, 1.98, 41.77], [8.07, 2.81, 39.59], [2.27, 1.98, 38.47], [1.44, 3.64, 37.12], [0.62, 1.15, 37.12], [8.07, 2.81, 35.77], [2.27, 1.98, 34.66], [8.07, 2.81, 32.48], [2.27, 1.98, 31.37], [1.44, 3.65, 30.01], [0.61, 1.16, 30.01], [8.06, 2.82, 28.68], [2.27, 1.98, 27.53], [4.76, 1.16, 46.75], [7.25, 0.33, 45.56], [6.41, 1.98, 44.22], [5.59, 7.78, 44.22], [4.76, 1.15, 42.88], [7.25, 0.32, 41.77], [4.76, 1.15, 39.59], [7.24, 0.32, 38.47], [6.41, 1.98, 37.12], [5.59, 7.78, 37.12], [4.76, 1.15, 35.77], [7.25, 0.32, 34.66], [4.76, 1.15, 32.48], [7.25, 0.33, 31.39], [6.41, 1.99, 30.02], [5.57, 7.79, 30.05], [4.76, 1.15, 28.69], [7.2, 0.32, 27.52]], "relaxed_positions_A": [[8.28, 0.0, 7.01], [2.07, 2.07, 7.11], [8.28, 0.0, 9.05], [2.07, 0.0, 9.05], [8.29, 2.07, 9.06], [2.07, 2.07, 11.0], [8.29, 0.0, 11.12], [2.07, 2.07, 13.62], [0.0, 0.0, 13.74], [2.07, 2.07, 15.69], [0.0, 2.07, 15.69], [2.07, 0.0, 15.69], [4.14, 4.14, 17.63], [2.07, 2.07, 17.76], [0.01, 8.27, 20.26], [2.08, 2.07, 20.38], [0.01, 8.28, 22.33], [2.08, 8.28, 22.32], [-0.0, 2.07, 22.31], [2.08, 2.07, 24.24], [4.11, 4.16, 24.38], [8.28, 4.15, 7.01], [2.07, 6.22, 7.11], [8.28, 4.14, 9.05], [2.07, 4.14, 9.05], [8.29, 6.22, 9.06], [2.07, 6.22, 11.0], [8.29, 4.15, 11.12], [2.07, 6.22, 13.62], [0.0, 4.14, 13.74], [2.07, 6.22, 15.69], [0.0, 6.22, 15.69], [2.07, 4.14, 15.69], [4.14, 8.29, 17.63], [2.07, 6.22, 17.76], [8.27, 4.15, 20.26], [2.07, 6.22, 20.38], [8.29, 4.14, 22.33], [2.07, 4.15, 22.31], [8.29, 6.21, 22.34], [2.08, 6.21, 24.27], [4.17, 0.02, 24.38], [4.14, 0.0, 7.01], [6.22, 2.07, 7.11], [4.14, 0.0, 9.05], [6.21, 0.0, 9.05], [4.14, 2.07, 9.06], [6.21, 2.07, 11.0], [4.14, 0.0, 11.12], [6.22, 2.07, 13.62], [4.14, 0.0, 13.74], [6.22, 2.07, 15.69], [4.14, 2.07, 15.69], [6.22, 0.0, 15.69], [8.29, 4.14, 17.63], [6.22, 2.07, 17.76], [4.16, 0.0, 20.26], [6.22, 2.07, 20.38], [4.15, 0.0, 22.33], [6.22, 8.28, 22.34], [4.15, 2.08, 22.32], [6.23, 2.07, 24.27], [0.0, 4.11, 24.37], [4.14, 4.15, 7.01], [6.22, 6.22, 7.11], [4.14, 4.14, 9.05], [6.21, 4.14, 9.05], [4.14, 6.22, 9.06], [6.21, 6.22, 11.0], [4.14, 4.15, 11.12], [6.22, 6.22, 13.62], [4.14, 4.14, 13.74], [6.22, 6.22, 15.69], [4.14, 6.22, 15.69], [6.22, 4.14, 15.69], [8.29, 8.29, 17.63], [6.22, 6.22, 17.76], [4.15, 4.15, 20.26], [6.22, 6.21, 20.39], [4.14, 4.15, 22.34], [6.21, 4.15, 22.35], [4.15, 6.22, 22.34], [6.21, 6.22, 24.27], [0.03, -0.0, 24.37], [1.44, 7.79, 46.73], [3.93, 6.96, 45.54], [3.1, 0.33, 44.2], [2.27, 6.13, 44.2], [1.44, 7.79, 42.86], [3.93, 6.96, 41.75], [1.44, 7.79, 39.57], [3.93, 6.96, 38.45], [3.1, 0.33, 37.1], [2.27, 6.13, 37.1], [1.44, 7.78, 35.75], [3.93, 6.96, 34.63], [1.44, 7.79, 32.46], [3.92, 6.96, 31.36], [3.1, 0.32, 30.01], [2.27, 6.13, 30.01], [1.43, 7.78, 28.69], [3.93, 6.92, 27.49], [3.1, 4.47, 46.73], [5.59, 3.65, 45.54], [4.75, 5.3, 44.2], [3.93, 2.81, 44.2], [3.1, 4.47, 42.86], [5.58, 3.64, 41.75], [3.1, 4.47, 39.57], [5.58, 3.64, 38.45], [4.75, 5.3, 37.1], [3.93, 2.81, 37.1], [3.1, 4.47, 35.75], [5.58, 3.64, 34.63], [3.1, 4.47, 32.46], [5.58, 3.64, 31.36], [4.76, 5.29, 30.02], [3.93, 2.81, 30.0], [3.11, 4.48, 28.67], [5.62, 3.64, 27.49], [6.42, 6.13, 46.73], [0.61, 5.3, 45.54], [8.07, 6.96, 44.2], [7.24, 4.47, 44.2], [6.41, 6.13, 42.86], [0.61, 5.3, 41.75], [6.41, 6.13, 39.57], [0.61, 5.3, 38.45], [8.07, 6.96, 37.1], [7.24, 4.47, 37.1], [6.41, 6.13, 35.75], [0.61, 5.3, 34.63], [6.41, 6.13, 32.46], [0.62, 5.3, 31.36], [8.07, 6.96, 30.02], [7.25, 4.47, 30.02], [6.41, 6.13, 28.73], [0.62, 5.34, 27.5], [8.07, 2.82, 46.73], [2.27, 1.99, 45.54], [1.44, 3.64, 44.2], [0.61, 1.16, 44.2], [8.07, 2.81, 42.86], [2.27, 1.98, 41.75], [8.07, 2.81, 39.57], [2.27, 1.99, 38.45], [1.44, 3.64, 37.1], [0.61, 1.15, 37.1], [8.07, 2.81, 35.75], [2.27, 1.98, 34.63], [8.07, 2.81, 32.46], [2.27, 1.99, 31.34], [1.44, 3.65, 30.0], [0.61, 1.16, 30.01], [8.06, 2.82, 28.68], [2.26, 1.98, 27.53], [4.76, 1.16, 46.73], [7.24, 0.33, 45.54], [6.41, 1.98, 44.2], [5.58, 7.79, 44.2], [4.75, 1.16, 42.86], [7.24, 0.32, 41.75], [4.76, 1.16, 39.57], [7.24, 0.33, 38.45], [6.41, 1.98, 37.1], [5.58, 7.78, 37.1], [4.76, 1.15, 35.75], [7.24, 0.32, 34.63], [4.76, 1.16, 32.46], [7.24, 0.33, 31.36], [6.41, 1.99, 30.02], [5.58, 7.78, 30.02], [4.76, 1.14, 28.68], [7.2, 0.33, 27.5]], "largest_force_eV_per_A": 0.066}, "run_times": ["structure search with the learned potential PET-MAD and D3 (174 atoms): 218 s on 16 vCPUs (Intel Xeon).", "r²SCAN+rVV10 potentials and edges of a bulk crystal in our DFT code, 2 runs (6 to 7 atoms): 4 to 5 s each on 16 vCPUs (AMD EPYC).", "HSE06 band edges of a bulk crystal in our DFT code, 2 runs (6 to 7 atoms): 6 to 8 s each on 16 vCPUs (AMD EPYC, Intel Xeon).", "r²SCAN+rVV10 relaxation of a slab in our DFT code, 3 runs (84 to 174 atoms): 41 to 209 s each on 16 vCPUs (AMD EPYC, Intel Xeon).", "r²SCAN+rVV10 single point of a slab in our DFT code, 3 runs (84 to 174 atoms): 39 to 397 s each on 16 vCPUs (AMD EPYC, Intel Xeon)."]}